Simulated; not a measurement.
{"material": "Fm-3m SrO(100) on Pnma Sb₂Se₃(100)", "family": "junctions of semiconductors and insulators", "design": {"substrate": "Sb2Se3", "film": "SrO", "fit": 1}, "method": "One abrupt interface between two stoichiometric slabs in vacuum, at 0 K, with the film strained to the substrate. Indices are on the axes of each space group's standard setting. Each crystal was relaxed beforehand in r²SCAN+rVV10 in VASP. The learned potential PET-MAD ranked its faces and endings, and with D3 chose the arrangement, and but for magnetic metals and some other magnets set the film's thinning and inner displacements and each slab's far face, which DFT holds as they are. r²SCAN+rVV10 in our DFT code (PAW, 480 eV, dipole correction) relaxed up to 6 Å on each side of the interface, and the same atoms of each slab alone, for up to three pairs of endings. The values are those of the pair with the highest work of separation less the cost of its two cuts, which is the potential's less what the bare slabs gain in DFT. Band edges are those of the unstrained bulk crystals in HSE06, plus any spin–orbit shift from r²SCAN in VASP, lined up by the atoms' potentials in each slab's middle, and followed to the interface along any field there.", "check_against_measurements": {"summary": "The valence offsets were compared with published measurements on 103 pairs, whatever face was measured, and the conduction offsets on 40, many of them derived from measured gaps. They were 0.91 and 0.93 eV off (root mean square). Half of the valence offsets were within 0.38 eV, but 19 missed by over 1 eV, and the worst by 3.9 eV. Sorted afterwards, those with a face that is said to be made neutral by a partly filled plane, or with a warning of a field, did no better than predicting no change, and those with a gap of over 6 eV were about 1.2 eV off. The work and the dipole are unchecked. About a fifth of the library was added after this comparison: most of its magnets, ordered alloys and semimetals, every crystal of over 24 atoms, and those with Pr, Nd or a noble gas.", "properties": {"valence offset": {"bar": "missed, with a mean error in a change of 0.92 eV, against a bar of 0.35 and 1.76 for predicting no change", "least_change_taken_as_resolved": "0.95 eV"}, "conduction offset": {"bar": "missed, with a mean error in a change of 0.70 eV, against a bar of 0.35 and 1.42 for predicting no change", "least_change_taken_as_resolved": "0.95 eV"}}}, "known_limit": "Our DFT code often warns that a k-mesh, which is shifted off Γ, lacks the crystal's symmetry. For 107 bulk crystals with that warning, the HSE06 gaps were within 0.1 eV of VASP's. Its effect on the slabs is untested.", "warnings": ["Nothing tests how far the two crystals would react in time, or whether this interface could be grown. Other faces, endings or oxygen contents can give very different values."], "substrate": {"formula": "Sb2Se3", "space_group": "Pnma", "lattice_lengths_A": [11.993, 3.991, 11.636], "face": "(100)", "cells_in_the_ending": 1, "outer_planes_before_relaxing": "Se, SbSe at 0.9 Å, SbSe at 2.0 Å, SbSe at 3.0 Å", "on_the_relaxed_bare_face": "each element's outermost atom lies at a depth of 0.0 Å for Se and 0.9 Å for Sb", "hse06_gap_eV": 1.34, "r2scan_rvv10_gap_without_spin_orbit_coupling_eV": 1.12, "spin_orbit_coupling_included": true, "bare_ionisation_energy_eV": 5.47, "bare_electron_affinity_eV": 4.13}, "film": {"formula": "SrO", "space_group": "Fm-3m", "lattice_lengths_A": [5.149, 5.149, 5.149], "face": "(100)", "cells_in_the_ending": 1, "outer_planes_before_relaxing": "SrO, SrO at 2.6 Å", "on_the_relaxed_bare_face": "each element's outermost atom lies at a depth of 0.0 Å for Sr and 0.1 Å for O", "note": "The lattice lengths are the unstrained crystal's, and the bare levels the strained film's.", "hse06_gap_eV": 4.77, "r2scan_rvv10_gap_without_spin_orbit_coupling_eV": 3.75, "spin_orbit_coupling_included": true, "bare_ionisation_energy_eV": 5.03, "bare_electron_affinity_eV": 0.26}, "fit": "10 cells of SrO(100) on 3 of Sb₂Se₃(100), with [021] along [001], in 139.3 Å² and 260 atoms; the film is strained by +4.0% and +1.1% in the plane and −1.1% along its normal", "values": {"valence_offset_eV": -1.16, "conduction_offset_eV": 2.27, "work_of_separation_J_per_m2": 0.4, "shortest_distance_across_A": 2.0, "interface_dipole_eV": -1.6, "alignment": "straddling (type I), with the lower conduction edge in Sb₂Se₃ and the higher valence edge in Sb₂Se₃"}, "standard_errors": {}, "definitions": {"valence_offset_eV": "The film's valence edge less the substrate's.", "conduction_offset_eV": "The film's conduction edge less the substrate's.", "work_of_separation_J_per_m2": "The energy to part the interface into two relaxed slabs, with the film still strained.", "shortest_distance_across_A": "The shortest distance between an atom of the substrate and one of the film.", "interface_dipole_eV": "How far joining raises the film's levels against the substrate's, from where a common vacuum level puts them."}, "search": ["the learned potential PET-MAD, with D3's dispersion, relaxed 32 placings, and has a work of separation of 0.44 J/m² for this one", "Sb₂Se₃ ends, before relaxing and in one cell of its face, in Se, SbSe at 0.9 Å, SbSe at 2.0 Å, SbSe at 3.0 Å", "SrO ends, before relaxing and in one cell of its face, in SrO, SrO at 2.6 Å"], "other_endings": [], "bonding": "shortest distance across 2.00 Å (O–Sb, the film's atom first); contacts within 1.17 times their covalent radii and 0.7 Å of both atoms' shortest: O–Sb 0.7 per nm² at 2.00 Å, Sr–Se 4.3 per nm² at 3.03–3.53 Å", "structure": {"cell_A": [[0.0, 11.636, 0.0], [-11.974, 0.0, 0.0], [0.0, 0.0, 56.0]], "symbols": "Se Sb Se Se Sb Sb Se Se Sb Se Se Sb Se Se Sb Sb Se Se Sb Se Se Sb Se Se Sb Sb Se Se Sb Se Se Sb Se Se Sb Sb Se Se Sb Se Se Sb Se Se Sb Sb Se Se Sb Se Se Sb Se Se Sb Sb Se Se Sb Se Se Sb Se Se Sb Sb Se Se Sb Se Se Sb Se Se Sb Sb Se Se Sb Se Se Sb Se Se Sb Sb Se Se Sb Se Se Sb Se Se Sb Sb Se Se Sb Se Se Sb Se Se Sb Sb Se Se Sb Se Se Sb Se Se Sb Sb Se Se Sb Se Sr O Sr O Sr O Sr O Sr O Sr O Sr O Sr O Sr O Sr O Sr O Sr O Sr O Sr O Sr O Sr O Sr O Sr O Sr O Sr O Sr O Sr O Sr O Sr O Sr O Sr O Sr O Sr O Sr O Sr O Sr O Sr O Sr O Sr O Sr O Sr O Sr O Sr O Sr O Sr O Sr O Sr O Sr O Sr O Sr O Sr O Sr O Sr O Sr O Sr O Sr O Sr O Sr O Sr O Sr O Sr O Sr O Sr O Sr O Sr O Sr O Sr O Sr O Sr O Sr O Sr O Sr O Sr O Sr O Sr O", "substrate_atoms": 120, "positions_from_the_learned_potential_A": [[-6.99, 2.22, 7.46], [-5.0, 0.53, 8.34], [-5.0, 5.28, 8.28], [-6.99, 10.08, 9.46], [-6.99, 4.04, 9.53], [-4.99, 7.88, 10.44], [-4.99, 1.49, 10.71], [-6.99, 6.42, 11.55], [-6.99, 11.21, 11.79], [-4.99, 9.39, 12.61], [-6.99, 3.57, 13.57], [-4.99, 5.38, 14.35], [-4.99, 0.63, 14.56], [-6.99, 7.3, 15.45], [-6.99, 2.0, 15.73], [-4.99, 9.64, 16.45], [-4.99, 4.33, 16.73], [-6.99, 11.0, 17.62], [-6.99, 6.26, 17.83], [-4.99, 8.07, 18.61], [-6.99, 2.25, 19.56], [-4.99, 0.44, 20.34], [-4.99, 5.18, 20.56], [-6.99, 10.15, 21.45], [-6.99, 3.82, 21.73], [-4.99, 7.81, 22.44], [-4.99, 1.49, 22.73], [-6.99, 6.45, 23.62], [-6.99, 11.2, 23.83], [-4.99, 9.39, 24.61], [-6.98, 3.55, 25.52], [-4.96, 5.46, 26.29], [-4.99, 0.66, 26.61], [-6.99, 7.31, 27.35], [-6.98, 2.16, 27.72], [-4.99, 10.07, 28.36], [-4.99, 4.33, 28.68], [-6.98, 11.12, 29.81], [-6.92, 6.27, 29.71], [-4.96, 8.03, 30.43], [-3.0, 2.22, 7.46], [-1.01, 0.53, 8.34], [-1.0, 5.28, 8.28], [-2.99, 10.08, 9.46], [-3.0, 4.04, 9.53], [-1.0, 7.88, 10.44], [-1.0, 1.49, 10.71], [-3.0, 6.42, 11.55], [-3.0, 11.21, 11.79], [-1.0, 9.39, 12.61], [-2.99, 3.57, 13.57], [-1.0, 5.38, 14.35], [-1.0, 0.63, 14.56], [-2.99, 7.3, 15.45], [-2.99, 2.0, 15.73], [-1.0, 9.64, 16.45], [-1.0, 4.33, 16.73], [-2.99, 11.0, 17.62], [-2.99, 6.26, 17.83], [-1.0, 8.07, 18.61], [-2.99, 2.25, 19.56], [-1.0, 0.44, 20.34], [-1.0, 5.18, 20.56], [-2.99, 10.15, 21.45], [-2.99, 3.82, 21.73], [-1.0, 7.81, 22.44], [-1.0, 1.49, 22.73], [-2.99, 6.45, 23.62], [-2.99, 11.2, 23.83], [-1.0, 9.39, 24.61], [-3.01, 3.57, 25.51], [-0.99, 5.45, 26.29], [-0.98, 0.69, 26.63], [-2.98, 7.26, 27.36], [-2.95, 2.19, 27.72], [-0.99, 10.01, 28.43], [-1.0, 4.26, 28.64], [-3.0, 11.14, 29.78], [-2.99, 6.32, 29.79], [-0.97, 8.05, 30.42], [-10.98, 2.22, 7.46], [-8.99, 0.53, 8.34], [-8.99, 5.28, 8.28], [-10.98, 10.08, 9.46], [-10.98, 4.04, 9.53], [-8.99, 7.88, 10.44], [-8.98, 1.49, 10.71], [-10.98, 6.42, 11.55], [-10.98, 11.21, 11.79], [-8.98, 9.39, 12.61], [-10.98, 3.57, 13.57], [-8.98, 5.38, 14.35], [-8.98, 0.63, 14.56], [-10.98, 7.3, 15.45], [-10.98, 2.0, 15.73], [-8.98, 9.64, 16.45], [-8.98, 4.33, 16.73], [-10.98, 11.0, 17.62], [-10.98, 6.26, 17.83], [-8.98, 8.07, 18.61], [-10.98, 2.25, 19.56], [-8.98, 0.44, 20.34], [-8.98, 5.18, 20.56], [-10.98, 10.15, 21.45], [-10.98, 3.82, 21.73], [-8.98, 7.81, 22.44], [-8.98, 1.49, 22.73], [-10.98, 6.45, 23.62], [-10.98, 11.2, 23.83], [-8.98, 9.39, 24.61], [-10.95, 3.56, 25.51], [-8.96, 5.43, 26.28], [-8.96, 0.63, 26.66], [-10.98, 7.27, 27.35], [-10.97, 2.2, 27.74], [-8.99, 10.02, 28.45], [-8.97, 4.31, 28.68], [-10.98, 11.1, 29.86], [-10.93, 6.34, 29.76], [-9.0, 8.0, 30.52], [-3.05, 0.24, 48.54], [-0.65, 10.71, 48.48], [-0.65, 10.71, 46.03], [-3.05, 0.24, 46.03], [-3.05, 0.24, 43.48], [-0.65, 10.71, 43.48], [-0.65, 10.71, 40.93], [-3.05, 0.24, 40.93], [-3.05, 0.24, 38.38], [-0.65, 10.71, 38.38], [-0.65, 10.72, 35.83], [-3.05, 0.26, 35.85], [-3.06, 0.23, 33.26], [-0.65, 10.72, 33.42], [-11.43, 1.4, 48.54], [-9.04, 0.23, 48.48], [-9.03, 0.24, 46.03], [-11.43, 1.41, 46.03], [-11.43, 1.41, 43.48], [-9.03, 0.24, 43.48], [-9.03, 0.24, 40.93], [-11.43, 1.41, 40.93], [-11.43, 1.41, 38.38], [-9.03, 0.24, 38.38], [-9.04, 0.23, 35.8], [-11.43, 1.41, 35.83], [-11.44, 1.39, 33.26], [-9.04, 0.24, 33.38], [-7.84, 2.57, 48.54], [-5.44, 1.4, 48.48], [-5.44, 1.41, 46.03], [-7.84, 2.57, 46.03], [-7.84, 2.57, 43.48], [-5.44, 1.41, 43.48], [-5.44, 1.41, 40.93], [-7.84, 2.57, 40.93], [-7.84, 2.57, 38.38], [-5.44, 1.41, 38.38], [-5.45, 1.4, 35.81], [-7.84, 2.57, 35.82], [-7.84, 2.55, 33.25], [-5.44, 1.42, 33.37], [-1.85, 8.39, 48.54], [-11.43, 7.22, 48.48], [-11.43, 7.22, 46.03], [-1.86, 8.39, 46.03], [-1.85, 8.39, 43.48], [-11.43, 7.22, 43.48], [-11.43, 7.22, 40.93], [-1.85, 8.39, 40.93], [-1.85, 8.39, 38.38], [-11.43, 7.22, 38.38], [-11.43, 7.23, 35.83], [-1.85, 8.38, 35.87], [-1.94, 8.43, 33.35], [-11.37, 7.16, 33.42], [-10.23, 9.55, 48.54], [-7.84, 8.38, 48.48], [-7.84, 8.39, 46.03], [-10.24, 9.55, 46.03], [-10.23, 9.55, 43.48], [-7.84, 8.39, 43.48], [-7.84, 8.39, 40.93], [-10.23, 9.55, 40.93], [-10.23, 9.55, 38.38], [-7.84, 8.39, 38.38], [-7.86, 8.4, 35.85], [-10.24, 9.55, 35.84], [-10.28, 9.55, 33.21], [-7.74, 8.37, 33.48], [-6.64, 10.71, 48.54], [-4.25, 9.54, 48.48], [-4.24, 9.55, 46.03], [-6.64, 10.71, 46.03], [-6.64, 10.71, 43.48], [-4.24, 9.55, 43.48], [-4.24, 9.55, 40.93], [-6.64, 10.71, 40.93], [-6.64, 10.71, 38.38], [-4.24, 9.55, 38.38], [-4.27, 9.57, 35.86], [-6.65, 10.72, 35.86], [-6.64, 10.67, 33.24], [-4.22, 9.59, 33.48], [-0.65, 4.89, 48.54], [-10.23, 3.72, 48.48], [-10.23, 3.73, 46.03], [-0.66, 4.9, 46.03], [-0.65, 4.9, 43.48], [-10.23, 3.73, 43.48], [-10.23, 3.73, 40.93], [-0.65, 4.9, 40.93], [-0.65, 4.9, 38.38], [-10.23, 3.73, 38.38], [-10.24, 3.73, 35.81], [-0.65, 4.89, 35.83], [-0.65, 4.91, 33.28], [-10.21, 3.72, 33.36], [-9.04, 6.06, 48.54], [-6.64, 4.89, 48.48], [-6.64, 4.9, 46.03], [-9.04, 6.06, 46.03], [-9.03, 6.06, 43.48], [-6.64, 4.9, 43.48], [-6.64, 4.9, 40.93], [-9.03, 6.06, 40.93], [-9.03, 6.06, 38.38], [-6.64, 4.9, 38.38], [-6.65, 4.88, 35.83], [-9.03, 6.05, 35.85], [-9.03, 6.08, 33.31], [-6.62, 4.87, 33.37], [-5.44, 7.22, 48.54], [-3.05, 6.05, 48.48], [-3.05, 6.06, 46.03], [-5.45, 7.22, 46.03], [-5.44, 7.22, 43.48], [-3.05, 6.06, 43.48], [-3.05, 6.06, 40.93], [-5.44, 7.22, 40.93], [-5.44, 7.22, 38.38], [-3.05, 6.06, 38.38], [-3.04, 6.05, 35.83], [-5.42, 7.21, 35.89], [-5.46, 7.22, 33.38], [-3.03, 6.04, 33.37], [-4.25, 3.73, 48.54], [-1.85, 2.56, 48.48], [-1.85, 2.57, 46.03], [-4.25, 3.73, 46.03], [-4.24, 3.73, 43.48], [-1.85, 2.57, 43.48], [-1.85, 2.57, 40.93], [-4.24, 3.73, 40.93], [-4.24, 3.73, 38.38], [-1.85, 2.57, 38.38], [-1.85, 2.56, 35.81], [-4.25, 3.74, 35.83], [-4.25, 3.73, 33.27], [-1.84, 2.57, 33.37]], "relaxed_positions_A": [[-6.99, 2.22, 7.46], [-5.0, 0.53, 8.34], [-5.0, 5.28, 8.28], [-6.99, 10.08, 9.46], [-6.99, 4.04, 9.53], [-4.99, 7.88, 10.44], [-4.99, 1.49, 10.71], [-6.99, 6.42, 11.55], [-6.99, 11.21, 11.79], [-4.99, 9.39, 12.61], [-6.99, 3.57, 13.57], [-4.99, 5.38, 14.35], [-4.99, 0.63, 14.56], [-6.99, 7.3, 15.45], [-6.99, 2.0, 15.73], [-4.99, 9.64, 16.45], [-4.99, 4.33, 16.73], [-6.99, 11.0, 17.62], [-6.99, 6.26, 17.83], [-4.99, 8.07, 18.61], [-6.99, 2.25, 19.56], [-4.99, 0.44, 20.34], [-4.99, 5.18, 20.56], [-6.99, 10.15, 21.45], [-6.99, 3.82, 21.73], [-4.99, 7.81, 22.44], [-4.99, 1.49, 22.73], [-6.99, 6.45, 23.62], [-6.99, 11.2, 23.83], [-4.99, 9.39, 24.61], [-7.02, 3.49, 25.48], [-4.86, 5.59, 26.41], [-5.01, 0.64, 26.59], [-6.98, 7.3, 27.35], [-6.99, 2.18, 27.7], [-4.97, 10.12, 28.3], [-5.04, 4.22, 28.66], [-6.96, 11.04, 29.8], [-6.89, 6.25, 29.69], [-4.96, 8.01, 30.46], [-3.0, 2.22, 7.46], [-1.01, 0.53, 8.34], [-1.0, 5.28, 8.28], [-2.99, 10.08, 9.46], [-3.0, 4.04, 9.53], [-1.0, 7.88, 10.44], [-1.0, 1.49, 10.71], [-3.0, 6.42, 11.55], [-3.0, 11.21, 11.79], [-1.0, 9.39, 12.61], [-2.99, 3.57, 13.57], [-1.0, 5.38, 14.35], [-1.0, 0.63, 14.56], [-2.99, 7.3, 15.45], [-2.99, 2.0, 15.73], [-1.0, 9.64, 16.45], [-1.0, 4.33, 16.73], [-2.99, 11.0, 17.62], [-2.99, 6.26, 17.83], [-1.0, 8.07, 18.61], [-2.99, 2.25, 19.56], [-1.0, 0.44, 20.34], [-1.0, 5.18, 20.56], [-2.99, 10.15, 21.45], [-2.99, 3.82, 21.73], [-1.0, 7.81, 22.44], [-1.0, 1.49, 22.73], [-2.99, 6.45, 23.62], [-2.99, 11.2, 23.83], [-1.0, 9.39, 24.61], [-3.03, 3.58, 25.51], [-1.11, 5.57, 26.41], [-1.02, 0.65, 26.61], [-2.98, 7.13, 27.5], [-2.94, 2.24, 27.71], [-1.03, 10.01, 28.39], [-0.98, 4.14, 28.63], [-3.0, 11.12, 29.79], [-3.0, 6.26, 30.72], [-1.01, 8.07, 30.48], [-10.98, 2.22, 7.46], [-8.99, 0.53, 8.34], [-8.99, 5.28, 8.28], [-10.98, 10.08, 9.46], [-10.98, 4.04, 9.53], [-8.99, 7.88, 10.44], [-8.98, 1.49, 10.71], [-10.98, 6.42, 11.55], [-10.98, 11.21, 11.79], [-8.98, 9.39, 12.61], [-10.98, 3.57, 13.57], [-8.98, 5.38, 14.35], [-8.98, 0.63, 14.56], [-10.98, 7.3, 15.45], [-10.98, 2.0, 15.73], [-8.98, 9.64, 16.45], [-8.98, 4.33, 16.73], [-10.98, 11.0, 17.62], [-10.98, 6.26, 17.83], [-8.98, 8.07, 18.61], [-10.98, 2.25, 19.56], [-8.98, 0.44, 20.34], [-8.98, 5.18, 20.56], [-10.98, 10.15, 21.45], [-10.98, 3.82, 21.73], [-8.98, 7.81, 22.44], [-8.98, 1.49, 22.73], [-10.98, 6.45, 23.62], [-10.98, 11.2, 23.83], [-8.98, 9.39, 24.61], [-10.94, 3.47, 25.47], [-8.98, 5.24, 26.21], [-8.98, 0.53, 26.66], [-11.02, 7.29, 27.38], [-11.01, 2.19, 27.7], [-9.0, 10.01, 28.39], [-9.01, 4.26, 28.64], [-11.01, 11.0, 29.86], [-10.95, 6.39, 29.79], [-8.99, 7.96, 30.56], [-3.04, 0.28, 48.48], [-0.65, 10.74, 48.43], [-0.64, 10.75, 45.98], [-3.04, 0.28, 45.98], [-3.04, 0.28, 43.43], [-0.64, 10.75, 43.43], [-0.64, 10.75, 40.88], [-3.04, 0.28, 40.88], [-3.04, 0.28, 38.33], [-0.64, 10.75, 38.33], [-0.62, 10.78, 35.82], [-3.04, 0.3, 35.78], [-3.05, 0.28, 33.23], [-0.65, 10.78, 33.4], [-11.42, 1.44, 48.48], [-9.03, 0.27, 48.43], [-9.03, 0.28, 45.98], [-11.43, 1.44, 45.98], [-11.42, 1.44, 43.43], [-9.03, 0.28, 43.43], [-9.03, 0.28, 40.88], [-11.42, 1.44, 40.88], [-11.42, 1.44, 38.33], [-9.03, 0.28, 38.33], [-9.03, 0.26, 35.77], [-11.42, 1.45, 35.76], [-11.42, 1.38, 33.22], [-9.04, 0.28, 33.33], [-7.83, 2.6, 48.48], [-5.44, 1.43, 48.43], [-5.43, 1.44, 45.98], [-7.83, 2.61, 45.98], [-7.83, 2.61, 43.43], [-5.43, 1.44, 43.43], [-5.43, 1.44, 40.88], [-7.83, 2.61, 40.88], [-7.83, 2.61, 38.33], [-5.43, 1.44, 38.33], [-5.45, 1.42, 35.79], [-7.83, 2.61, 35.75], [-7.86, 2.58, 33.23], [-5.44, 1.47, 33.34], [-1.84, 8.42, 48.48], [-11.42, 7.25, 48.43], [-11.42, 7.26, 45.98], [-1.85, 8.42, 45.98], [-1.84, 8.42, 43.43], [-11.42, 7.26, 43.43], [-11.42, 7.26, 40.88], [-1.84, 8.42, 40.88], [-1.84, 8.42, 38.33], [-11.42, 7.26, 38.33], [-11.42, 7.26, 35.79], [-1.86, 8.38, 35.79], [-1.85, 8.62, 33.34], [-11.35, 7.16, 33.38], [-10.23, 9.59, 48.48], [-7.83, 8.42, 48.43], [-7.83, 8.42, 45.98], [-10.23, 9.59, 45.98], [-10.22, 9.59, 43.43], [-7.83, 8.42, 43.43], [-7.83, 8.42, 40.88], [-10.22, 9.59, 40.88], [-10.22, 9.59, 38.33], [-7.83, 8.42, 38.33], [-7.88, 8.46, 35.83], [-10.23, 9.58, 35.77], [-10.22, 9.57, 33.18], [-7.75, 8.45, 33.46], [-6.63, 10.75, 48.48], [-4.24, 9.58, 48.43], [-4.24, 9.59, 45.98], [-6.64, 10.75, 45.98], [-6.63, 10.75, 43.43], [-4.24, 9.59, 43.43], [-4.24, 9.59, 40.88], [-6.63, 10.75, 40.88], [-6.63, 10.75, 38.33], [-4.24, 9.59, 38.33], [-4.26, 9.62, 35.83], [-6.64, 10.77, 35.79], [-6.63, 10.74, 33.21], [-4.2, 9.63, 33.44], [-0.65, 4.93, 48.48], [-10.23, 3.76, 48.43], [-10.22, 3.77, 45.98], [-0.65, 4.93, 45.98], [-0.64, 4.93, 43.43], [-10.22, 3.77, 43.43], [-10.22, 3.77, 40.88], [-0.64, 4.93, 40.88], [-0.64, 4.93, 38.33], [-10.22, 3.77, 38.33], [-10.2, 3.75, 35.79], [-0.69, 4.95, 35.73], [-0.47, 4.87, 33.23], [-10.21, 3.75, 33.33], [-9.03, 6.1, 48.48], [-6.63, 4.92, 48.43], [-6.63, 4.93, 45.98], [-9.03, 6.1, 45.98], [-9.03, 6.1, 43.43], [-6.63, 4.93, 43.43], [-6.63, 4.93, 40.88], [-9.03, 6.1, 40.88], [-9.03, 6.1, 38.33], [-6.63, 4.93, 38.33], [-6.63, 4.92, 35.79], [-9.01, 6.08, 35.79], [-9.01, 6.11, 33.28], [-6.59, 4.94, 33.32], [-5.44, 7.26, 48.48], [-3.04, 6.09, 48.43], [-3.04, 6.1, 45.98], [-5.44, 7.26, 45.98], [-5.43, 7.26, 43.43], [-3.04, 6.1, 43.43], [-3.04, 6.1, 40.88], [-5.43, 7.26, 40.88], [-5.43, 7.26, 38.33], [-3.04, 6.1, 38.33], [-3.03, 6.09, 35.84], [-5.36, 7.22, 35.81], [-5.58, 7.34, 33.36], [-3.01, 6.2, 32.72], [-4.24, 3.77, 48.48], [-1.84, 2.6, 48.43], [-1.84, 2.61, 45.98], [-4.24, 3.77, 45.98], [-4.24, 3.77, 43.43], [-1.84, 2.61, 43.43], [-1.84, 2.61, 40.88], [-4.24, 3.77, 40.88], [-4.24, 3.77, 38.33], [-1.84, 2.61, 38.33], [-1.84, 2.6, 35.76], [-4.22, 3.81, 35.71], [-4.32, 3.64, 33.22], [-1.87, 2.65, 33.32]], "largest_force_eV_per_A": 0.05}, "run_times": ["structure search with the learned potential PET-MAD and D3 (260 atoms): 380 s on 16 vCPUs (AMD EPYC).", "r²SCAN+rVV10 potentials and edges of a bulk crystal in our DFT code, 2 runs (2 to 20 atoms): 6 to 27 s each on 16 vCPUs (AMD EPYC, Intel Xeon).", "HSE06 band edges of a bulk crystal in our DFT code, 2 runs (2 to 20 atoms): 6 to 43 s each on 16 vCPUs (AMD EPYC, Intel Xeon).", "r²SCAN+rVV10 relaxation of a slab in our DFT code (260 atoms): 1,866 s on 60 vCPUs (AMD EPYC).", "r²SCAN+rVV10 single point of a slab in our DFT code, 3 runs (120 to 260 atoms): 49 to 814 s each on 16 vCPUs (Intel Xeon).", "r²SCAN+rVV10 relaxation of a slab in our DFT code, 2 runs (120 to 140 atoms): 103 to 438 s each on 16 vCPUs (Intel Xeon).", "r²SCAN+rVV10 relaxation of a slab in our DFT code, with no result as it stopped with an error, 2 runs: 1,572 to 1,900 s each on 16 vCPUs (Intel Xeon)."]}